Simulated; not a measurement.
{"series": "Ordered monolayers: R–COOH → RCOO* + H*; bare rutile TiO₂(110); 2.61 molecules per nm²", "what_changes": "the tail", "about": "These values are gathered from the members' own records, and the series may have further members that aren't given here. A pair of members is compared in the methods that have both. The methods disagree on it if two put it in opposite orders, each by more than any stated margin, and it's otherwise too close to tell if one is within that margin. Signs are counted likewise. A percentage is null where the mean size is within the margin. Agreement between methods doesn't show that they're right.", "quantities": [{"quantity": "the energy of the equation, per molecule, in eV", "methods_and_checks": ["Plane-wave PAW DFT in VASP 6.6.1, at 0 K with no vibrations. rev-vdW-DF2 relaxed the structures, and r²SCAN+rVV10, optB88-vdW and BEEF-vdW are single points on those. These calculations missed our marks against measured monolayers, as their changes of work function are off by 69 to 87%, mostly too negative, and their energies are unchecked. A second, harder search of 55 random layers found a packing over 0.1 eV lower for 3 of them, by up to 0.3 eV (16%). It moved their changes of work function, which depend strongly on the packing, by about 0.14 eV (12%) on average, and by up to 1.6 eV."], "members": [{"member": "R = ethyl", "rev-vdW-DF2": -1.83, "r²SCAN+rVV10": -2.09, "optB88-vdW": -2.0, "BEEF-vdW": -1.35}, {"member": "R = butyl", "rev-vdW-DF2": -2.08, "r²SCAN+rVV10": -2.32, "optB88-vdW": -2.35, "BEEF-vdW": -1.58}, {"member": "R = 1H,1H,2H,2H-perfluorohexyl", "rev-vdW-DF2": -2.22, "r²SCAN+rVV10": -2.54, "optB88-vdW": -2.61, "BEEF-vdW": -1.83}, {"member": "R = pentafluorophenyl", "rev-vdW-DF2": -2.06, "r²SCAN+rVV10": -2.35, "optB88-vdW": -2.31, "BEEF-vdW": -1.63}, {"member": "R = phenyl", "rev-vdW-DF2": -1.93, "r²SCAN+rVV10": -2.2, "optB88-vdW": -2.14, "BEEF-vdW": -1.45}, {"member": "R = benzyl", "rev-vdW-DF2": -2.19, "r²SCAN+rVV10": -2.47, "optB88-vdW": -2.47, "BEEF-vdW": -1.61}, {"member": "R = octyl", "rev-vdW-DF2": -2.21, "r²SCAN+rVV10": -2.44, "optB88-vdW": -2.57, "BEEF-vdW": -1.74}, {"member": "R = 1H,1H,2H,2H-perfluorodecyl", "rev-vdW-DF2": -2.41, "r²SCAN+rVV10": -2.82, "optB88-vdW": -3.01, "BEEF-vdW": -2.11}, {"member": "R = 11-aminoundecyl", "rev-vdW-DF2": -2.59, "r²SCAN+rVV10": -2.85, "optB88-vdW": -3.09, "BEEF-vdW": -1.98}, {"member": "R = 11-hydroxyundecyl", "rev-vdW-DF2": -2.57, "r²SCAN+rVV10": -2.83, "optB88-vdW": -3.06, "BEEF-vdW": -1.98}, {"member": "R = undec-10-enyl", "rev-vdW-DF2": -2.46, "r²SCAN+rVV10": -2.72, "optB88-vdW": -2.92, "BEEF-vdW": -1.9}, {"member": "R = undecyl", "rev-vdW-DF2": -2.49, "r²SCAN+rVV10": -2.74, "optB88-vdW": -2.96, "BEEF-vdW": -1.92}, {"member": "R = 12,12,12-trifluorododecyl", "rev-vdW-DF2": -2.62, "r²SCAN+rVV10": -2.88, "optB88-vdW": -3.15, "BEEF-vdW": -2.08}, {"member": "R = biphenyl-4-yl", "rev-vdW-DF2": -2.18, "r²SCAN+rVV10": -2.47, "optB88-vdW": -2.56, "BEEF-vdW": -1.62}, {"member": "R = dodecyl", "rev-vdW-DF2": -2.58, "r²SCAN+rVV10": -2.82, "optB88-vdW": -3.08, "BEEF-vdW": -2.0}, {"member": "R = octadecyl", "rev-vdW-DF2": -3.09, "r²SCAN+rVV10": -3.32, "optB88-vdW": -3.79, "BEEF-vdW": -2.45}], "agreement": {"margin": 0.1, "all methods": {"on_each_member's_sign": {"agree": 16, "disagree": 0}, "on_each_pair's_order": {"agree": 86, "disagree": 3, "too_close_to_tell": 31}}, "r²SCAN+rVV10 against rev-vdW-DF2": {"on_each_member's_sign": {"agree": 16, "disagree": 0}, "on_each_pair's_order": {"agree": 93, "disagree": 0, "too_close_to_tell": 27}, "mean_difference": -0.272, "mean_absolute_difference_as_percent_of_the_mean_size": 11.6, "mean_absolute_difference_in_changes_between_members_as_percent_of_their_mean_size": 11.8}, "optB88-vdW against rev-vdW-DF2": {"on_each_member's_sign": {"agree": 16, "disagree": 0}, "on_each_pair's_order": {"agree": 96, "disagree": 0, "too_close_to_tell": 24}, "mean_difference": -0.41, "mean_absolute_difference_as_percent_of_the_mean_size": 17.5, "mean_absolute_difference_in_changes_between_members_as_percent_of_their_mean_size": 47.7}, "BEEF-vdW against rev-vdW-DF2": {"on_each_member's_sign": {"agree": 16, "disagree": 0}, "on_each_pair's_order": {"agree": 87, "disagree": 3, "too_close_to_tell": 30}, "mean_difference": 0.518, "mean_absolute_difference_as_percent_of_the_mean_size": 22.1, "mean_absolute_difference_in_changes_between_members_as_percent_of_their_mean_size": 27.8}}}, {"quantity": "the change of work function, in eV", "methods_and_checks": ["Plane-wave PAW DFT in VASP 6.6.1, at 0 K with no vibrations. rev-vdW-DF2 relaxed the structures, and r²SCAN+rVV10, optB88-vdW and BEEF-vdW are single points on those. These calculations missed our marks against measured monolayers, as their changes of work function are off by 69 to 87%, mostly too negative, and their energies are unchecked. A second, harder search of 55 random layers found a packing over 0.1 eV lower for 3 of them, by up to 0.3 eV (16%). It moved their changes of work function, which depend strongly on the packing, by about 0.14 eV (12%) on average, and by up to 1.6 eV."], "members": [{"member": "R = ethyl", "rev-vdW-DF2": -1.64, "r²SCAN+rVV10": -1.67, "optB88-vdW": -1.63, "BEEF-vdW": -1.53}, {"member": "R = butyl", "rev-vdW-DF2": -1.4, "r²SCAN+rVV10": -1.42, "optB88-vdW": -1.4, "BEEF-vdW": -1.32}, {"member": "R = 1H,1H,2H,2H-perfluorohexyl", "rev-vdW-DF2": -0.25, "r²SCAN+rVV10": -0.26, "optB88-vdW": -0.24, "BEEF-vdW": -0.16}, {"member": "R = pentafluorophenyl", "rev-vdW-DF2": -0.64, "r²SCAN+rVV10": -0.7, "optB88-vdW": -0.63, "BEEF-vdW": -0.52}, {"member": "R = phenyl", "rev-vdW-DF2": -1.82, "r²SCAN+rVV10": -1.86, "optB88-vdW": -1.83, "BEEF-vdW": -1.73}, {"member": "R = benzyl", "rev-vdW-DF2": -1.76, "r²SCAN+rVV10": -1.79, "optB88-vdW": -1.76, "BEEF-vdW": -1.67}, {"member": "R = octyl", "rev-vdW-DF2": -1.42, "r²SCAN+rVV10": -1.45, "optB88-vdW": -1.42, "BEEF-vdW": -1.33}, {"member": "R = 1H,1H,2H,2H-perfluorodecyl", "rev-vdW-DF2": -0.21, "r²SCAN+rVV10": -0.22, "optB88-vdW": -0.2, "BEEF-vdW": -0.12}, {"member": "R = 11-aminoundecyl", "rev-vdW-DF2": -1.98, "r²SCAN+rVV10": -2.03, "optB88-vdW": -1.98, "BEEF-vdW": -1.88}, {"member": "R = 11-hydroxyundecyl", "rev-vdW-DF2": -1.22, "r²SCAN+rVV10": -1.26, "optB88-vdW": -1.21, "BEEF-vdW": -1.12}, {"member": "R = undec-10-enyl", "rev-vdW-DF2": -1.41, "r²SCAN+rVV10": -1.45, "optB88-vdW": -1.4, "BEEF-vdW": -1.32}, {"member": "R = undecyl", "rev-vdW-DF2": -1.47, "r²SCAN+rVV10": -1.5, "optB88-vdW": -1.46, "BEEF-vdW": -1.38}, {"member": "R = 12,12,12-trifluorododecyl", "rev-vdW-DF2": -0.35, "r²SCAN+rVV10": -0.37, "optB88-vdW": -0.34, "BEEF-vdW": -0.25}, {"member": "R = biphenyl-4-yl", "rev-vdW-DF2": -1.46, "r²SCAN+rVV10": -1.47, "optB88-vdW": -1.46, "BEEF-vdW": -1.38}, {"member": "R = dodecyl", "rev-vdW-DF2": -1.47, "r²SCAN+rVV10": -1.5, "optB88-vdW": -1.46, "BEEF-vdW": -1.38}, {"member": "R = octadecyl", "rev-vdW-DF2": -1.43, "r²SCAN+rVV10": -1.47, "optB88-vdW": -1.42, "BEEF-vdW": -1.34}], "agreement": {"margin": 0.3, "all methods": {"on_each_member's_sign": {"agree": 13, "disagree": 0, "too_close_to_tell": 3}, "on_each_pair's_order": {"agree": 73, "disagree": 0, "too_close_to_tell": 47}}, "r²SCAN+rVV10 against rev-vdW-DF2": {"on_each_member's_sign": {"agree": 14, "disagree": 0, "too_close_to_tell": 2}, "on_each_pair's_order": {"agree": 73, "disagree": 0, "too_close_to_tell": 47}, "mean_difference": -0.0306, "mean_absolute_difference_as_percent_of_the_mean_size": 2.5, "mean_absolute_difference_in_changes_between_members_as_percent_of_their_mean_size": 2.7}, "optB88-vdW against rev-vdW-DF2": {"on_each_member's_sign": {"agree": 14, "disagree": 0, "too_close_to_tell": 2}, "on_each_pair's_order": {"agree": 73, "disagree": 0, "too_close_to_tell": 47}, "mean_difference": 0.00562, "mean_absolute_difference_as_percent_of_the_mean_size": 0.6, "mean_absolute_difference_in_changes_between_members_as_percent_of_their_mean_size": 1.0}, "BEEF-vdW against rev-vdW-DF2": {"on_each_member's_sign": {"agree": 13, "disagree": 0, "too_close_to_tell": 3}, "on_each_pair's_order": {"agree": 73, "disagree": 0, "too_close_to_tell": 47}, "mean_difference": 0.0937, "mean_absolute_difference_as_percent_of_the_mean_size": 7.5, "mean_absolute_difference_in_changes_between_members_as_percent_of_their_mean_size": 1.7}}}]}